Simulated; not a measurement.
{"formula": "Sc2WO6", "space_group": "P321", "property": "effective masses", "method": {"name": "r²SCAN without spin–orbit coupling or phonons, as the bare bands' conductivity masses, averaged over each edge's carriers at 300 K", "program": "The DFT code and BoltzTraP2 26.3.1", "known_error": "We have no test on bands as narrow as its holes', whose masses depend strongly on the functional, and whose real carriers often hop as small polarons, while in our tests the electrons' masses of 12 semiconductors were 8% off HSE06's."}, "notes": ["A carrier's mass is the harmonic mean over directions.", "The distance to the next band is the least at one k-point, among the states within 0.1 eV of the edge.", "Spin–orbit coupling on its heavy atoms can change the masses markedly.", "Coordinates of k are in the reciprocal axes of the conventional cell.", "The remaining notes are on the crystal's structure and ground state.", "In a wide-gap oxide of Ti, V, Nb, Ta, Mo or W, the gap in r²SCAN is typically 0 to 15% below the measured edge of absorption, by our tests."], "values": {"electron_mass_mₑ": 2.2, "electron_masses_by_direction_mₑ": {"in the ab plane": 2.7, "along c": 1.7}, "electron_density_of_states_mass_mₑ": 2.1, "effective_density_of_conduction_states_at_300_K_per_cm3": 7.6e+19, "conduction_bottom_at": "Γ", "distance_to_the_next_conduction_band_eV": 0.24, "hole_mass_mₑ": 5.8, "hole_masses_by_direction_mₑ": {"in the ab plane": 8.7, "along c": 3.5}, "hole_density_of_states_mass_mₑ": 12, "effective_density_of_valence_states_at_300_K_per_cm3": 1e+21, "valence_top_at": "near k = (0.02, 0, 0.48)", "distance_to_the_next_valence_band_eV": 0.0}, "structure": {"cell": {"a": 8.737, "c": 4.773}, "sites": [["Sc", "3e", 0.3665, 0, 0], ["Sc", "3f", 0.7027, 0, 0.5], ["W", "1a", 0, 0, 0], ["W", "2d", "1/3", "2/3", 0.4995], ["O", "6g", 0.0891, 0.2094, 0.2226], ["O", "6g", 0.1245, 0.5805, 0.2746], ["O", "6g", 0.2229, 0.4568, 0.7248]], "relaxed_in": "r²SCAN", "starting_structure": "a guess, made by putting other elements into another crystal's structure, and relaxing or resizing it with learned potentials"}, "ground_state": {"method": "r²SCAN", "program": "dft", "energy_above_hull_meV_per_atom": 0, "magnetic_order": "none"}, "run_times": {"this_property": ["r²SCAN single point with band energies, 5 runs (27 atoms, 36 k-points): from 16 s (bands at 31 k-points) to 81 s (bands at 320 k-points) on 16 vCPUs (AMD EPYC), summing to 4.0 min.", "r²SCAN single point with band energies (27 atoms, 36 k-points, bands at 1 k-point): 13 s on 4 vCPUs (AMD EPYC).", "BoltzTraP2, band interpolation and Boltzmann transport (27 atoms, 14 bands, 299 irreducible k-points): 10 s on 4 vCPUs (AMD EPYC).", "Together these used 66 vCPU-minutes."]}}